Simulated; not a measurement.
{"formula": "AgGa5Te8", "space_group": "C2", "property": "effective masses", "method": {"name": "r²SCAN+rVV10 without spin–orbit coupling or phonons, as the bare bands' conductivity masses, averaged over each edge's carriers at 300 K", "program": "The DFT code and BoltzTraP2 26.3.1", "known_error": "In our tests against HSE06 with spin–orbit coupling, r²SCAN's mean masses were 8% off for the electrons of 12 semiconductors and 13% off for the holes of nine, which were mostly too light."}, "notes": ["A carrier's mass is the harmonic mean over directions.", "The distance to the next band is the least at one k-point, among the states within 0.1 eV of the edge.", "Spin–orbit coupling on its heavy atoms can change the masses markedly.", "The remaining notes are on the crystal's structure and ground state.", "The ground state's two gaps alone don't show whether spin–orbit coupling has inverted the bands.", "r²SCAN+rVV10 puts Cu's and Ag's filled d levels too high, so such a compound's gap is typically 0.6 to 1.1 eV too narrow, and can close.", "With spin–orbit coupling a gap in r²SCAN+rVV10 is usually too narrow, unless the bands are inverted, so it needn't be nearer the real one than the gap without."], "values": {"electron_mass_mₑ": 0.17, "electron_masses_by_direction_mₑ": {"along c": 0.13, "along a": 0.19, "along b": 0.21}, "electron_density_of_states_mass_mₑ": 0.16, "effective_density_of_conduction_states_at_300_K_per_cm3": 1.6e+18, "conduction_bottom_at": "Γ", "distance_to_the_next_conduction_band_eV": 0.89, "hole_mass_mₑ": 0.57, "hole_masses_by_direction_mₑ": {"at 4° from the normal to the bc plane": 0.35, "along b": 0.72, "at 4° from c": 1.0}, "hole_density_of_states_mass_mₑ": 0.8, "effective_density_of_valence_states_at_300_K_per_cm3": 1.8e+19, "valence_top_at": "Γ", "distance_to_the_next_valence_band_eV": 0.05}, "structure": {"cell": {"a": 8.497, "b": 11.877, "c": 8.516, "beta": 90.36}, "sites": [["Ag", "2a", 0, 0, 0], ["Ga", "2a", 0, 0.4835, 0], ["Ga", "2b", 0, 0.01, 0.5], ["Ga", "2b", 0, 0.4949, 0.5], ["Ga", "4c", 0.2358, 0.2465, 0.2515], ["Te", "4c", 0.0073, 0.6277, 0.2477], ["Te", "4c", 0.0265, 0.1368, 0.7435], ["Te", "4c", 0.2435, 0.8669, 0.4822], ["Te", "4c", 0.2477, 0.3569, 0.9876]], "relaxed_in": "r²SCAN+rVV10", "starting_structure": "a guess, made by putting other elements into another crystal's structure, and relaxing or resizing it with learned potentials"}, "ground_state": {"method": "r²SCAN+rVV10", "program": "dft", "energy_above_hull_meV_per_atom": 0, "magnetic_order": "none"}, "notes_on_the_results": {"notes": ["The remaining notes are on the crystal's structure and ground state.", "An estimate puts this formula's other structure higher. It rests on a stored DFT result in the DFT code's r²SCAN, shifted by a fit to the scale of the DFT code's r²SCAN+rVV10. Only the shift depends on a structure that a learned potential relaxed."]}, "run_times": {"this_property": ["r²SCAN+rVV10 single point with band energies, 6 runs (14 atoms, 63 k-points): from 25 s (bands at 44 k-points) to 2.4 min (bands at 248 k-points) on 16 vCPUs, summing to 7.5 min.", "BoltzTraP2, band interpolation and Boltzmann transport (14 atoms, 4 bands, 785 irreducible k-points): 17 s on 4 vCPUs (Intel Xeon).", "Together these used 2.0 vCPU-hours."]}}